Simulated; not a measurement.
{"formula": "SrGaPO", "space_group": "P6_3mc", "property": "elastic stiffness", "method": {"name": "r²SCAN, from the stresses under strains of about 1% with the atoms relaxed, at 0 K", "program": "dft", "known_error": "In our tests of r²SCAN on semiconductors and insulators without moments, the bulk modulus was typically 6% from the measured one (167 crystals), and the shear modulus 4%, mostly too high (57)."}, "notes": ["The constants are the independent ones, in Voigt's notation, with x along a and y in the plane of a and b.", "The first three moduli are a polycrystal's, as Hill's means of Reuss's and Voigt's bounds, and they give the sound speeds and the Debye temperature. The hydrostatic bulk modulus is a single crystal's, in the limit of zero pressure. The minimum conductivity is Cahill's estimate of what vibrations alone would carry in the same solid fully disordered, at high temperature, and isn't the crystal's.", "An elastically stable crystal can still have unstable vibrations.", "The remaining notes are on the crystal's structure and ground state.", "The gap in r²SCAN is typically 20 to 30% too narrow, by our tests."], "values": {"bulk_modulus_GPa": 72.9, "shear_modulus_GPa": 42.1, "young_modulus_GPa": 106, "poisson_ratio": 0.26, "elastically_stable": true, "elastic_constants_GPa": {"C11": 144, "C12": 51.3, "C13": 42.0, "C33": 107, "C44": 39.7}, "density_g_per_cm3": 4.33, "hydrostatic_bulk_modulus_GPa": 71.9, "bulk_modulus_bounds_GPa": [71.9, 73.9], "shear_modulus_bounds_GPa": [41.9, 42.4], "universal_anisotropy_index": 0.08, "bulk_over_shear_modulus": 1.73, "young_moduli_along_x_y_z_GPa": [118, 118, 88.8], "linear_compressibilities_along_x_y_z_per_TPa": [3.75, 3.75, 6.41], "longitudinal_sound_speed_km_per_s": 5.46, "transverse_sound_speed_km_per_s": 3.12, "mean_sound_speed_km_per_s": 3.47, "debye_temperature_K": 383, "minimum_lattice_thermal_conductivity_W_per_m_K": 0.9}, "structure": {"cell": {"a": 3.932, "c": 11.705}, "sites": [["Sr", "2b", "1/3", "2/3", 0], ["Ga", "2a", 0, 0, 0.2289], ["P", "2b", "1/3", "2/3", 0.2979], ["O", "2a", 0, 0, 0.0703]], "relaxed_in": "r²SCAN", "starting_structure": "a guess, made by putting other elements into another crystal's structure, and relaxing or resizing it with learned potentials"}, "ground_state": {"method": "r²SCAN", "program": "dft", "energy_above_hull_meV_per_atom": 0, "magnetic_order": "none"}, "run_times": {"this_property": ["r²SCAN relaxation in a fixed cell for the elastic constants, 2 runs (8 atoms, 192 k-points, 4 steps): 19 to 20 s each on 4 vCPUs (AMD EPYC).", "r²SCAN relaxation in a fixed cell for the elastic constants, 2 runs (8 atoms, 192 k-points, 4 steps): 15 to 19 s each on 16 vCPUs (AMD EPYC).", "Together these used 12 vCPU-minutes."]}}